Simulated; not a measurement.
{"subject": "Diffusion of the Al vacancy along the Σ11 (113)[1-10] symmetric tilt boundary of Al3Sc (L12)", "series": ["Vacancies, alone or with a guest, diffusing along the Σ11 (113)[1-10] symmetric tilt boundary of Al3Sc (L12), in which the moving element changes", "Diffusion of the Al vacancy along grain boundaries of Al3Sc (L12), in which the boundary changes"], "method": "Plane-wave PAW r²SCAN, at a cutoff of 330 eV, with no spin–orbit coupling, zero-point energy, tunnelling or entropy. The periodic cell has 176 sites and one defect, 10.0 Å from its images. Its size is fixed, as are the atoms at its second boundary, 13.8 Å away. The perfect crystal's cell has 108 sites, and meshes that are about as dense. A learned potential proposed the defect's forms and the hops between them, some of several atoms at once, within about 4.5 Å of the boundary. An optimiser of ours then relaxed on r²SCAN's forces the forms that might be lowest, and the forms and saddles of the lowest routes, aiming at 0.03 eV/Å, on 4 k-points and with a Gaussian smearing of 0.25 eV. Those runs had no spin. Each relaxed hop was traced from end to end, in steps that move no atom by more than about 1 Å, so a short one may have no points but its ends and its top. No frequencies were calculated. Each energy is a single point on 18 k-points, with a search for lower electronic states, extrapolated from a smearing of 0.15 eV. There the program solves a few k-points and interpolates to the rest, and the search's trials take a coarser mesh. The other methods are such single points on r²SCAN's deciding structures, on 18 k-points, scaled to their own volume of Al3Sc: PBEsol (300 eV, lengths × 0.9961) and RPBE (300 eV, lengths × 1.0128). Lengths, charges and moments are r²SCAN's. A route is a chain of hops that carries the defect on without end, at least partly along the named direction, and its migration barrier is its highest point over that defect's lowest form. Either element could hop into the vacancy, making antisites near it (up to three in the search's starts), so the defect is any such group that lacks one Al atom, and it travels whole. Routes that need a second vacancy are left out. The clean boundary has the crystal's composition, and a strongly bound defect may mean that a real one doesn't. Each migration barrier counts from the lowest state in its own cell, so where the boundary binds the mover it can have a higher one than the crystal and still carry more.", "known_errors": "In random cases without a gap, a second search, twice as hard and on another potential, changed the easiest direction's value by 0.03 eV on average (2% of the mean value), and by over 0.1 eV in 4 of 32, and the other direction's by 0.02 eV on average (1% of the mean value), and by over 0.1 eV in 3 of 32. In tests, mostly of metals' grain boundaries, a new search in a cell of about twice the area changed the easiest direction's value by 0.15 eV on average (8% of the mean value), and by over 0.1 eV in 7 of 12, and the other direction's by 0.13 eV on average (6% of the mean value), and by over 0.1 eV in 3 of 11. One ordered boundary or interface at 0 K isn't a real one, which is more disordered and has many routes. ", "lab_check": "Too few measurements could be compared to pass or fail our migration barriers in conducting compounds. The mean error of r²SCAN was 1.56 eV for 3 loosely measured activation energies of guests in films of TiN (205% of their size, with all of ours too high). Such measurements disagree widely, and a film may have open gaps between its grains.", "clean_boundary": {"method": "r²SCAN", "crystal": "L12", "sigma": 11, "disorientation_deg": 50.48, "energy_J_m2": 0.538, "excess_volume_A": 0.29, "work_of_separation_J_m2": 2.57, "roomiest_hole_radius_A": 2.23, "roomiest_hole_radius_in_the_bulk_A": 2.04, "repeat_in_coincidence_cells": 1, "found_by": "A search of 1,468 trials on interatomic potentials, ranked by the learned PET-MAD, varied the grains' slide, the boundary's number of atoms and its repeat, at the crystal's composition. r²SCAN relaxed the lowest candidates, and this is the lowest of those that ended soundly, or the simplest that ties with it."}, "in_the_perfect_crystal": [{"defect": "the Al vacancy", "searched": {"PET-MAD": {"starts": 78, "forms": 46, "paths": 24}, "r²SCAN": {"forms": 7, "paths": 1}}, "forms": [{"form": "A", "emptiest_Al_site_before_it_was_emptied": {"neighbours_A": {"Sc": [2.89, 2.89, 2.89, 2.89], "Al": [2.89, 2.89, 2.89, 2.89, 2.89, 2.89, 2.89, 2.89]}, "next_atom_beyond_those_A": 4.09, "Voronoi_volume_A3": 17.1}, "nearest_atom_to_that_site_now_A": 2.86, "over_the_lowest_form_eV": {"r²SCAN": 0.0}}, {"form": "B", "antisites": ["Sc on Al, 2.9 Å from the empty site"], "element_of_the_empty_site": "Sc", "emptiest_Sc_site_before_it_was_emptied": {"neighbours_A": {"Al": [2.89, 2.89, 2.89, 2.89, 2.89, 2.89, 2.89, 2.89, 2.89, 2.89, 2.89, 2.89]}, "next_atom_beyond_those_A": 4.09, "Voronoi_volume_A3": 17.1}, "nearest_atom_to_that_site_now_A": 2.6, "over_the_lowest_form_eV": {"r²SCAN": 1.49}}, {"form": "C", "antisites": ["Sc on Al, 5.0 Å from the empty site"], "element_of_the_empty_site": "Sc", "emptiest_Sc_site_before_it_was_emptied": {"neighbours_A": {"Al": [2.89, 2.89, 2.89, 2.89, 2.89, 2.89, 2.89, 2.89, 2.89, 2.89, 2.89, 2.89]}, "next_atom_beyond_those_A": 4.09, "Voronoi_volume_A3": 17.1}, "nearest_atom_to_that_site_now_A": 2.81, "over_the_lowest_form_eV": {"r²SCAN": 1.73}}, {"form": "D", "antisites": ["Al on Sc, 2.9 Å from the empty site", "Sc on Al, 5.8 Å from the empty site"], "element_of_the_empty_site": "Al", "emptiest_Al_site_before_it_was_emptied": {"neighbours_A": {"Sc": [2.89, 2.89, 2.89, 2.89], "Al": [2.89, 2.89, 2.89, 2.89, 2.89, 2.89, 2.89, 2.89]}, "next_atom_beyond_those_A": 4.09, "Voronoi_volume_A3": 17.1}, "nearest_atom_to_that_site_now_A": 2.59, "over_the_lowest_form_eV": {"r²SCAN": 2.68}}, {"form": "E", "antisites": ["Al on Sc, 2.9 Å from the empty site", "Sc on Al, 2.9 Å from the empty site"], "element_of_the_empty_site": "Al", "emptiest_Al_site_before_it_was_emptied": {"neighbours_A": {"Sc": [2.89, 2.89, 2.89, 2.89], "Al": [2.89, 2.89, 2.89, 2.89, 2.89, 2.89, 2.89, 2.89]}, "next_atom_beyond_those_A": 4.09, "Voronoi_volume_A3": 17.1}, "nearest_atom_to_that_site_now_A": 2.3, "over_the_lowest_form_eV": {"r²SCAN": 2.73}}, {"form": "F", "antisites": ["Al on Sc, 2.9 Å from the empty site", "Sc on Al, 4.1 Å from the empty site"], "element_of_the_empty_site": "Al", "emptiest_Al_site_before_it_was_emptied": {"neighbours_A": {"Sc": [2.89, 2.89, 2.89, 2.89], "Al": [2.89, 2.89, 2.89, 2.89, 2.89, 2.89, 2.89, 2.89]}, "next_atom_beyond_those_A": 4.09, "Voronoi_volume_A3": 17.1}, "nearest_atom_to_that_site_now_A": 2.45, "over_the_lowest_form_eV": {"r²SCAN": 2.78}}, {"form": "G", "antisites": ["Al on Sc, 2.9 Å from the empty site", "Sc on Al, 5.0 Å from the empty site"], "element_of_the_empty_site": "Al", "emptiest_Al_site_before_it_was_emptied": {"neighbours_A": {"Sc": [2.89, 2.89, 2.89, 2.89], "Al": [2.89, 2.89, 2.89, 2.89, 2.89, 2.89, 2.89, 2.89]}, "next_atom_beyond_those_A": 4.09, "Voronoi_volume_A3": 17.1}, "nearest_atom_to_that_site_now_A": 2.51, "over_the_lowest_form_eV": {"r²SCAN": 2.91}}], "main_hops": [{"hop": 1, "between_forms": ["A", "A"], "atoms_that_move_A": [["Al", 2.83]], "Al_at_the_top": {"neighbours_A": {"Al": [2.54, 2.54, 2.95, 2.95], "Sc": [2.77, 2.77]}, "next_atom_beyond_those_A": 3.44, "Voronoi_volume_A3": 21.6, "Bader_charge_e": -0.72}, "top_over_its_two_ends_eV": {"r²SCAN": [1.05, 1.05]}, "top_over_the_lowest_form_eV": {"r²SCAN": 1.05}}], "lowest_route_in_any_direction": {"hops_in_a_repeat": 2, "repeat_A": 4.09, "highest_hop": 1, "migration_barrier_eV": {"r²SCAN": 1.05, "PBEsol": 0.99, "RPBE": 0.91}}}], "at_the_boundary": [{"defect": "the Al vacancy", "searched": {"PET-MAD": {"starts": 795, "forms": 262, "paths": 196}, "r²SCAN": {"forms": 10, "paths": 11, "further_tops_looked_at": 1}}, "forms": [{"form": "A", "antisites": ["Sc on Al, 2.9 Å from the empty site"], "element_of_the_empty_site": "Sc", "emptiest_Sc_site_before_it_was_emptied": {"height_A": 1.47, "neighbours_A": {"Al": [2.82, 2.82, 2.86, 2.86, 2.87, 2.89, 2.89, 3.01, 3.01, 3.07], "Sc": [2.94]}, "next_atom_beyond_those_A": 3.97, "Voronoi_volume_A3": 18.3}, "nearest_atom_to_that_site_now_A": 2.36, "over_the_lowest_form_eV": {"r²SCAN": 0.0}}, {"form": "B", "emptiest_Al_site_before_it_was_emptied": {"height_A": 1.35, "neighbours_A": {"Al": [2.71, 2.83, 2.87, 2.88, 2.88, 2.9, 2.91, 2.92], "Sc": [2.88, 2.92, 3.01]}, "next_atom_beyond_those_A": 3.95, "Voronoi_volume_A3": 17.7}, "nearest_atom_to_that_site_now_A": 2.57, "over_the_lowest_form_eV": {"r²SCAN": 0.03}}, {"form": "C", "emptiest_Al_site_before_it_was_emptied": {"height_A": 0.0, "neighbours_A": {"Sc": [2.89, 2.89, 3.07, 3.07], "Al": [2.9, 2.9, 2.9, 2.9, 2.98, 2.98, 2.98, 2.98]}, "next_atom_beyond_those_A": 4.15, "Voronoi_volume_A3": 18.5}, "nearest_atom_to_that_site_now_A": 2.87, "over_the_lowest_form_eV": {"r²SCAN": 0.03}}, {"form": "D", "emptiest_Al_site_before_it_was_emptied": {"height_A": 1.35, "neighbours_A": {"Al": [2.71, 2.83, 2.87, 2.88, 2.88, 2.9, 2.91, 2.92], "Sc": [2.88, 2.92, 3.01]}, "next_atom_beyond_those_A": 3.95, "Voronoi_volume_A3": 17.7}, "nearest_atom_to_that_site_now_A": 2.57, "over_the_lowest_form_eV": {"r²SCAN": 0.04}}, {"form": "E", "emptiest_Al_site_before_it_was_emptied": {"height_A": 2.56, "neighbours_A": {"Al": [2.83, 2.83, 2.92, 2.92, 2.94, 2.94, 2.99, 2.99], "Sc": [2.87, 2.88, 2.89, 2.89]}, "next_atom_beyond_those_A": 4.07, "Voronoi_volume_A3": 17.4}, "nearest_atom_to_that_site_now_A": 2.77, "over_the_lowest_form_eV": {"r²SCAN": 0.08}}, {"form": "F", "emptiest_Al_site_before_it_was_emptied": {"height_A": 2.55, "neighbours_A": {"Sc": [2.86, 2.88, 2.92, 2.95], "Al": [2.87, 2.88, 2.88, 2.88, 2.91, 2.92, 2.95, 2.98]}, "next_atom_beyond_those_A": 4.08, "Voronoi_volume_A3": 17.4}, "nearest_atom_to_that_site_now_A": 2.76, "over_the_lowest_form_eV": {"r²SCAN": 0.12}}, {"form": "G", "emptiest_Al_site_before_it_was_emptied": {"height_A": 1.39, "neighbours_A": {"Al": [2.77, 2.88, 2.88, 2.89, 2.89, 2.93, 2.93], "Sc": [2.87, 2.89, 2.89, 2.92]}, "next_atom_beyond_those_A": 4.05, "Voronoi_volume_A3": 17.8}, "nearest_atom_to_that_site_now_A": 2.55, "over_the_lowest_form_eV": {"r²SCAN": 0.16}}, {"form": "H", "emptiest_Al_site_before_it_was_emptied": {"height_A": 3.85, "neighbours_A": {"Sc": [2.82, 2.87, 2.88, 2.88], "Al": [2.87, 2.88, 2.89, 2.89, 2.89, 2.89, 2.94, 2.95]}, "next_atom_beyond_those_A": 4.08, "Voronoi_volume_A3": 17.0}, "nearest_atom_to_that_site_now_A": 2.75, "over_the_lowest_form_eV": {"r²SCAN": 0.18}}], "main_hops": [{"hop": 1, "between_forms": ["D", "B"], "atoms_that_move_A": [["Al", 2.81]], "Al_at_the_top": {"height_A": 1.07, "neighbours_A": {"Al": [2.56, 2.74, 2.79, 2.89, 2.95], "Sc": [2.88, 2.89]}, "next_atom_beyond_those_A": 3.44, "Voronoi_volume_A3": 21.5}, "top_over_its_two_ends_eV": {"r²SCAN": [0.39, 0.4]}, "top_over_the_lowest_form_eV": {"r²SCAN": 0.44}}, {"hop": 2, "between_forms": ["D", "B"], "atoms_that_move_A": [["Al", 3.01]], "Al_at_the_top": {"height_A": 0.97, "neighbours_A": {"Al": [2.65, 2.74, 2.75, 2.84, 2.94, 2.95], "Sc": [2.72]}, "next_atom_beyond_those_A": 3.46, "Voronoi_volume_A3": 21.4, "Bader_charge_e": -0.16}, "top_over_its_two_ends_eV": {"r²SCAN": [0.7, 0.71]}, "top_over_the_lowest_form_eV": {"r²SCAN": 0.74}}, {"hop": 3, "between_forms": ["B", "F"], "atoms_that_move_A": [["Al", 2.83]], "Al_at_the_top": {"height_A": 1.9, "neighbours_A": {"Al": [2.57, 2.58, 2.98, 3.03], "Sc": [2.78, 2.84]}, "next_atom_beyond_those_A": 3.32, "Voronoi_volume_A3": 21.7, "Bader_charge_e": -0.7}, "top_over_its_two_ends_eV": {"r²SCAN": [0.85, 0.76]}, "top_over_the_lowest_form_eV": {"r²SCAN": 0.88}}, {"hop": 4, "between_forms": ["G", "F"], "atoms_that_move_A": [["Al", 2.9]], "Al_at_the_top": {"height_A": 2.34, "neighbours_A": {"Al": [2.54, 2.57, 2.86, 2.95], "Sc": [2.81, 2.86]}, "next_atom_beyond_those_A": 3.51, "Voronoi_volume_A3": 21.9, "Bader_charge_e": -0.74}, "top_over_its_two_ends_eV": {"r²SCAN": [0.87, 0.91]}, "top_over_the_lowest_form_eV": {"r²SCAN": 1.03}}, {"hop": 5, "between_forms": ["G", "H"], "atoms_that_move_A": [["Al", 2.87]], "Al_at_the_top": {"height_A": 2.81, "neighbours_A": {"Al": [2.54, 2.55, 2.86, 2.94], "Sc": [2.8, 2.8]}, "next_atom_beyond_those_A": 3.51, "Voronoi_volume_A3": 21.6, "Bader_charge_e": -0.75, "moment_muB": 0.0}, "top_over_its_two_ends_eV": {"r²SCAN": [0.95, 0.92]}, "top_over_the_lowest_form_eV": {"r²SCAN": 1.1}}, {"hop": 6, "between_forms": ["E", "H"], "atoms_that_move_A": [["Al", 2.93]], "Al_at_the_top": {"height_A": 3.55, "neighbours_A": {"Al": [2.53, 2.55, 2.87, 2.91], "Sc": [2.77, 2.8]}, "next_atom_beyond_those_A": 3.5, "Voronoi_volume_A3": 21.7, "Bader_charge_e": -0.74}, "top_over_its_two_ends_eV": {"r²SCAN": [1.1, 0.99]}, "top_over_the_lowest_form_eV": {"r²SCAN": 1.18}}], "lowest_route_along_[1-10]": {"hops_in_a_repeat": 2, "repeat_A": {"[1-10]": 5.78, "[33-2]": 0.0}, "highest_hop": 2, "migration_barrier_eV": {"r²SCAN": 0.74, "PBEsol": 0.64, "RPBE": 0.65}}, "lowest_route_along_[33-2]": {"hops_in_a_repeat": 5, "repeat_A": {"[1-10]": 2.89, "[33-2]": 9.58}, "highest_hop": 6, "migration_barrier_eV": {"r²SCAN": 1.18, "PBEsol": 1.12, "RPBE": 1.03}}}], "result": {"in the perfect crystal": {"migration_barrier_eV": {"r²SCAN": 1.05, "PBEsol": 0.99, "RPBE": 0.91}}, "along [1-10]": {"migration_barrier_eV": {"r²SCAN": 0.74, "PBEsol": 0.64, "RPBE": 0.65}}, "along [33-2]": {"migration_barrier_eV": {"r²SCAN": 1.18, "PBEsol": 1.12, "RPBE": 1.03}}, "segregation_energy_eV_negative_if_bound": {"r²SCAN": -0.01, "PBEsol": 0.04, "RPBE": 0.05}, "easiest_top_over_the_lowest_state_in_the_perfect_crystal_eV": {"r²SCAN": 0.73, "PBEsol": 0.68, "RPBE": 0.7}, "easiest_direction_less_the_perfect_crystal_eV": {"r²SCAN": -0.31, "PBEsol": -0.35, "RPBE": -0.26}, "agreement": "The methods agree on the sign. In r²SCAN, PBEsol and RPBE the migration barrier is lower along the boundary. They span 0.09 eV, or 26% of the largest.", "with_the_segregation_energy_counted": {"about": "That difference plus the segregation energy is the change in the activation energy of the flux that this defect carries, while it's dilute and in equilibrium with the perfect crystal. A strongly bound one soon fills its sites, and then gains less. Another defect may carry more.", "easiest_direction_less_the_perfect_crystal_eV": {"r²SCAN": -0.32, "PBEsol": -0.31, "RPBE": -0.21}, "agreement": "The methods agree on the sign. In r²SCAN, PBEsol and RPBE that flux has a lower activation energy along the boundary. They span 0.11 eV, or 34% of the largest."}, "log10_rates": {"about": "The common logarithm of (kT/h) exp(−E/kT), per second, with that migration barrier as E. The prefactor is assumed, and entropies and correlation are left out, so it may be off by a few powers of ten. It's for a defect that is already there.", "at_100_C": {"easiest direction": {"r²SCAN": 2.9, "PBEsol": 4.2, "RPBE": 4.1, "spread": 1.3}, "perfect crystal": {"r²SCAN": -1.3, "PBEsol": -0.5, "RPBE": 0.6, "spread": 1.9}}, "at_400_C": {"easiest direction": {"r²SCAN": 7.6, "PBEsol": 8.4, "RPBE": 8.3, "spread": 0.8}, "perfect crystal": {"r²SCAN": 5.3, "PBEsol": 5.7, "RPBE": 6.3, "spread": 1.0}}}}, "structures": {"of": "the Al vacancy, at the boundary, relaxed in r²SCAN", "cell_A": [[11.5587, 0.0, 0.0], [-2.8897, 9.584, 0.0], [0.0, 0.0, 27.6791]], "boundary_at_z_A": 13.84, "symbols": "Sc Sc Sc Sc Sc Sc Al Al Al Al Al Al Al Al Al Al Al Al Al Al Al Al Al Al Sc Sc Sc Sc Sc Sc Sc Sc Sc Sc Sc Sc Sc Sc Sc Sc Sc Sc Sc Sc Sc Sc Sc Sc Sc Sc Sc Sc Sc Sc Sc Sc Sc Sc Sc Sc Sc Sc Al Al Al Al Al Al Al Al Al Al Al Al Al Al Al Al Al Al Al Al Al Al Al Al Al Al Al Al Al Al Al Al Al Al Al Al Al Al Al Al Al Al Al Al Al Al Al Al Al Al Al Al Al Al Al Al Al Al Al Al Al Al Al Al Al Al Al Al Al Al Al Al Al Al Al Al Al Al Al Al Al Al Al Al Al Al Al Al Al Al Al Al Al Al Al Al Al Al Al Al Al Al Al Al Al Al Al Al Al Al Al Al Al", "lowest_form_A": [[7.22, 4.83, 0.0], [4.34, 7.4, 1.47], [4.34, 7.4, 26.21], [13.0, 4.83, 0.0], [10.11, 7.4, 1.47], [10.11, 7.4, 26.21], [8.64, 9.56, 0.0], [4.34, 4.7, 0.0], [5.81, 9.56, 0.0], [2.9, 2.57, 1.35], [5.77, 2.57, 1.35], [7.22, 7.4, 1.39], [7.22, 7.4, 26.29], [5.77, 2.57, 26.32], [2.9, 2.57, 26.32], [14.42, 9.56, 0.0], [10.11, 4.7, 0.0], [11.59, 9.56, 0.0], [8.68, 2.57, 1.35], [11.55, 2.57, 1.35], [13.0, 7.4, 1.39], [13.0, 7.4, 26.29], [11.55, 2.57, 26.32], [8.68, 2.57, 26.32], [4.33, 0.42, 2.62], [1.45, 3.06, 3.84], [4.34, 5.68, 5.05], [7.22, 8.31, 6.34], [1.45, 1.33, 7.52], [4.33, 3.95, 8.83], [7.23, 6.57, 10.03], [4.26, 9.16, 11.22], [4.34, 2.18, 12.4], [1.45, 4.73, 13.84], [4.33, 2.17, 15.35], [4.31, 9.13, 16.48], [7.23, 6.51, 17.67], [4.33, 3.9, 18.87], [1.44, 1.29, 20.13], [7.22, 8.27, 21.36], [4.33, 5.65, 22.63], [1.44, 3.04, 23.84], [4.33, 0.41, 25.06], [10.11, 0.42, 2.61], [7.22, 3.06, 3.84], [10.11, 5.67, 5.06], [13.0, 8.3, 6.31], [7.22, 1.33, 7.52], [10.11, 3.97, 8.78], [13.0, 6.55, 10.01], [10.2, 9.15, 11.22], [7.22, 9.53, 11.64], [7.22, 4.72, 13.85], [10.11, 2.16, 14.97], [10.13, 9.14, 16.48], [13.0, 6.5, 17.67], [10.11, 3.91, 18.86], [7.23, 1.29, 20.13], [13.0, 8.26, 21.37], [10.11, 5.65, 22.63], [7.22, 3.04, 23.84], [10.11, 0.41, 25.06], [5.79, 5.2, 2.56], [2.88, 5.2, 2.56], [1.44, 0.47, 2.56], [4.34, 3.06, 3.81], [5.78, 7.86, 3.86], [2.89, 7.85, 3.86], [7.22, 5.68, 5.07], [5.78, 0.89, 5.07], [2.89, 0.89, 5.07], [2.9, 3.51, 6.31], [5.78, 3.51, 6.32], [4.34, 8.29, 6.33], [4.34, 1.33, 7.54], [5.78, 6.13, 7.56], [2.9, 6.11, 7.54], [2.89, 8.73, 8.77], [5.81, 8.78, 8.84], [1.44, 3.93, 8.8], [5.79, 1.76, 10.0], [2.88, 1.76, 10.0], [4.34, 6.54, 10.06], [5.82, 4.38, 11.3], [2.84, 4.37, 11.29], [1.17, 2.1, 12.5], [2.89, 6.98, 12.49], [5.79, 7.03, 12.49], [0.16, -0.14, 13.96], [4.34, 4.85, 13.82], [2.9, 0.01, 13.86], [5.75, 6.94, 15.22], [2.89, 6.98, 15.19], [1.47, 2.14, 15.2], [2.87, 4.37, 16.39], [5.8, 4.36, 16.4], [7.22, 9.13, 16.38], [4.33, 6.51, 17.66], [2.88, 1.72, 17.7], [5.79, 1.72, 17.7], [1.44, 3.89, 18.87], [2.88, 8.68, 18.91], [5.79, 8.7, 18.9], [5.78, 6.08, 20.14], [2.89, 6.07, 20.14], [4.33, 1.3, 20.15], [4.34, 8.26, 21.36], [2.89, 3.48, 21.37], [5.78, 3.48, 21.37], [5.78, 0.86, 22.6], [2.88, 0.86, 22.6], [7.22, 5.66, 22.62], [2.89, 7.84, 23.82], [5.78, 7.84, 23.82], [4.33, 3.04, 23.86], [1.44, 0.46, 25.12], [2.88, 5.19, 25.12], [5.79, 5.18, 25.12], [11.57, 5.2, 2.56], [8.66, 5.2, 2.56], [7.22, 0.47, 2.56], [10.11, 3.06, 3.81], [11.56, 7.85, 3.86], [8.66, 7.85, 3.86], [13.01, 5.68, 5.06], [11.56, 0.89, 5.07], [8.67, 0.89, 5.07], [8.67, 3.51, 6.31], [11.56, 3.51, 6.31], [10.11, 8.3, 6.33], [10.11, 1.34, 7.54], [11.56, 6.11, 7.54], [8.67, 6.13, 7.56], [8.64, 8.78, 8.84], [11.56, 8.73, 8.77], [7.23, 3.94, 8.81], [11.57, 1.79, 10.0], [8.66, 1.8, 10.0], [10.11, 6.53, 10.06], [13.01, 9.13, 11.27], [11.51, 4.33, 11.33], [8.71, 4.35, 11.34], [7.51, 2.1, 12.5], [8.66, 7.04, 12.49], [11.57, 6.99, 12.49], [5.76, 0.01, 13.86], [10.11, 4.97, 13.81], [8.51, -0.15, 13.96], [11.56, 7.0, 15.19], [8.69, 6.97, 15.22], [7.19, 2.14, 15.21], [8.68, 4.34, 16.35], [11.54, 4.34, 16.34], [13.0, 9.09, 16.4], [10.11, 6.5, 17.63], [8.69, 1.73, 17.61], [11.53, 1.74, 17.61], [7.23, 3.9, 18.87], [8.65, 8.7, 18.9], [11.56, 8.69, 18.91], [11.56, 6.07, 20.14], [8.67, 6.07, 20.13], [10.11, 1.3, 20.12], [10.11, 8.26, 21.36], [8.67, 3.48, 21.36], [11.56, 3.48, 21.36], [11.56, 0.86, 22.6], [8.67, 0.86, 22.6], [13.0, 5.65, 22.62], [8.67, 7.83, 23.82], [11.56, 7.84, 23.82], [10.11, 3.04, 23.86], [7.22, 0.46, 25.12], [8.66, 5.19, 25.12], [11.57, 5.18, 25.12]], "top_of_the_easiest_route_A": [[7.22, 4.83, 0.0], [4.34, 7.4, 1.47], [4.34, 7.4, 26.21], [13.0, 4.83, 0.0], [10.11, 7.4, 1.47], [10.11, 7.4, 26.21], [8.64, 9.56, 0.0], [4.34, 4.7, 0.0], [5.81, 9.56, 0.0], [2.9, 2.57, 1.35], [5.77, 2.57, 1.35], [7.22, 7.4, 1.39], [7.22, 7.4, 26.29], [5.77, 2.57, 26.32], [2.9, 2.57, 26.32], [14.42, 9.56, 0.0], [10.11, 4.7, 0.0], [11.59, 9.56, 0.0], [8.68, 2.57, 1.35], [11.55, 2.57, 1.35], [13.0, 7.4, 1.39], [13.0, 7.4, 26.29], [11.55, 2.57, 26.32], [8.68, 2.57, 26.32], [4.33, 0.42, 2.62], [1.45, 3.05, 3.83], [4.34, 5.67, 5.04], [7.22, 8.29, 6.31], [1.44, 1.32, 7.53], [4.33, 3.97, 8.8], [7.22, 6.56, 9.99], [4.34, 9.28, 11.16], [4.34, 2.18, 12.37], [1.44, 4.73, 13.86], [4.33, 2.14, 15.33], [4.33, 9.14, 16.42], [7.22, 6.52, 17.67], [4.33, 3.9, 18.89], [1.44, 1.29, 20.15], [7.22, 8.26, 21.37], [4.33, 5.65, 22.63], [1.44, 3.04, 23.84], [4.33, 0.41, 25.06], [10.11, 0.42, 2.62], [7.22, 3.05, 3.83], [10.12, 5.67, 5.04], [13.01, 8.3, 6.31], [7.23, 1.32, 7.54], [10.12, 3.96, 8.8], [13.01, 6.56, 9.99], [10.12, 9.19, 11.22], [10.11, 2.21, 12.37], [7.23, 4.74, 13.85], [10.11, 2.16, 15.31], [10.11, 9.15, 16.45], [13.0, 6.52, 17.68], [10.11, 3.91, 18.87], [7.22, 1.29, 20.14], [13.0, 8.26, 21.37], [10.11, 5.65, 22.64], [7.22, 3.04, 23.84], [10.11, 0.41, 25.06], [5.79, 5.19, 2.55], [2.88, 5.19, 2.56], [1.44, 0.47, 2.56], [4.34, 3.06, 3.81], [5.78, 7.85, 3.85], [2.89, 7.86, 3.85], [7.22, 5.68, 5.05], [5.78, 0.89, 5.07], [2.89, 0.89, 5.07], [2.89, 3.51, 6.31], [5.78, 3.51, 6.31], [4.34, 8.29, 6.31], [4.33, 1.34, 7.53], [5.78, 6.12, 7.54], [2.89, 6.12, 7.54], [2.88, 8.73, 8.78], [5.79, 8.74, 8.78], [1.45, 3.94, 8.79], [5.77, 1.81, 9.97], [2.89, 1.76, 9.99], [4.34, 6.6, 10.08], [7.21, 9.12, 11.3], [5.77, 4.44, 11.31], [2.9, 4.43, 11.31], [1.45, 2.19, 12.44], [4.32, 7.17, 12.87], [0.04, 0.02, 13.83], [4.34, 4.74, 13.93], [2.85, 0.01, 13.83], [5.8, 6.97, 15.17], [2.86, 6.97, 15.17], [1.44, 2.16, 15.22], [2.88, 4.37, 16.4], [5.78, 4.36, 16.4], [7.22, 9.1, 16.39], [4.33, 6.51, 17.62], [2.88, 1.72, 17.7], [5.78, 1.71, 17.69], [1.44, 3.9, 18.9], [2.89, 8.69, 18.9], [5.78, 8.69, 18.9], [5.78, 6.08, 20.14], [2.89, 6.08, 20.14], [4.33, 1.3, 20.15], [4.33, 8.26, 21.36], [2.89, 3.48, 21.38], [5.78, 3.48, 21.38], [5.78, 0.86, 22.61], [2.89, 0.86, 22.61], [7.22, 5.65, 22.63], [2.89, 7.83, 23.82], [5.78, 7.84, 23.82], [4.33, 3.04, 23.87], [1.44, 0.46, 25.12], [2.88, 5.19, 25.12], [5.79, 5.18, 25.12], [11.57, 5.19, 2.55], [8.66, 5.19, 2.55], [7.22, 0.47, 2.56], [10.12, 3.06, 3.81], [11.56, 7.85, 3.85], [8.67, 7.85, 3.85], [13.0, 5.68, 5.05], [11.56, 0.89, 5.07], [8.67, 0.89, 5.07], [8.67, 3.51, 6.3], [11.56, 3.51, 6.3], [10.12, 8.29, 6.31], [10.12, 1.34, 7.52], [11.56, 6.11, 7.53], [8.67, 6.11, 7.53], [8.67, 8.73, 8.77], [11.56, 8.73, 8.77], [7.22, 3.95, 8.79], [11.56, 1.75, 9.98], [8.68, 1.79, 9.97], [10.11, 6.56, 10.02], [13.02, 9.11, 11.29], [11.59, 4.43, 11.3], [8.64, 4.44, 11.3], [7.23, 2.22, 12.42], [8.69, 7.02, 12.48], [11.54, 7.01, 12.48], [5.82, 0.0, 13.78], [10.11, 4.88, 13.84], [8.63, 0.0, 13.78], [11.56, 6.99, 15.17], [8.66, 7.0, 15.17], [7.22, 2.14, 15.19], [8.66, 4.37, 16.38], [11.56, 4.37, 16.38], [13.0, 9.09, 16.4], [10.11, 6.52, 17.64], [8.66, 1.71, 17.68], [11.56, 1.72, 17.69], [7.22, 3.9, 18.89], [8.66, 8.69, 18.9], [11.56, 8.69, 18.91], [11.55, 6.08, 20.14], [8.67, 6.08, 20.14], [10.11, 1.3, 20.15], [10.11, 8.26, 21.36], [8.67, 3.48, 21.37], [11.56, 3.48, 21.37], [11.56, 0.86, 22.61], [8.67, 0.86, 22.61], [13.0, 5.65, 22.63], [8.66, 7.84, 23.83], [11.56, 7.84, 23.83], [10.11, 3.04, 23.87], [7.22, 0.46, 25.12], [8.66, 5.19, 25.12], [11.57, 5.18, 25.12]]}, "run_times": ["search for forms and paths on the learned potential PET-MAD (175 atoms): 4,494 s on 16 vCPUs (AMD EPYC).", "r²SCAN relaxations of forms, paths and saddles in the DFT code, 27 runs (107 to 175 atoms): 91 to 774 s each on 8 vCPUs (AMD EPYC, Intel Xeon).", "search for forms and paths on the learned potential PET-MAD, 11 runs (107 to 175 atoms): 3 to 563 s each on 8 vCPUs (AMD EPYC, Intel Xeon).", "r²SCAN single point, with a search for lower electronic states, in the DFT code, 14 runs (175 atoms): 35 to 63 s each on one H200.", "PBEsol stresses of the perfect crystal, for its lattice, in the DFT code (4 atoms): 5 s on 16 vCPUs (AMD EPYC).", "PBEsol single point, with a search for lower electronic states, in the DFT code, 4 runs (175 atoms): 16 to 26 s each on one H200.", "RPBE stresses of the perfect crystal, for its lattice, in the DFT code (4 atoms): 5 s on 16 vCPUs (AMD EPYC).", "RPBE single point, with a search for lower electronic states, in the DFT code, 4 runs (175 atoms): 17 to 22 s each on one H200.", "r²SCAN single point, with a search for lower electronic states, in the DFT code (176 atoms): 770 s on 16 vCPUs (AMD EPYC).", "PBEsol single point, with a search for lower electronic states, in the DFT code (176 atoms): 341 s on 16 vCPUs (AMD EPYC).", "RPBE single point, with a search for lower electronic states, in the DFT code (176 atoms): 274 s on 16 vCPUs (AMD EPYC).", "r²SCAN single point, with a search for lower electronic states, in the DFT code, 9 runs (107 to 108 atoms): 149 to 561 s each on 8 vCPUs (AMD EPYC).", "PBEsol single point, with a search for lower electronic states, in the DFT code, 3 runs (107 to 108 atoms): 85 to 105 s each on 8 vCPUs (AMD EPYC).", "RPBE single point, with a search for lower electronic states, in the DFT code, 3 runs (107 to 108 atoms): 95 to 111 s each on 8 vCPUs (AMD EPYC)."]}